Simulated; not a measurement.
{"subject": "Diffusion of H along the coincidence interface of Ru(0001) with N-terminated wurtzite AlN(000-1)", "series": ["Solutes and the host's own atoms diffusing along the coincidence interface of Ru(0001) with N-terminated wurtzite AlN(000-1), in which the moving element changes", "Diffusion of H along interfaces of Ru (hcp), in which the liner or cap changes"], "method": "Plane-wave PAW r²SCAN, at a cutoff of 510 eV, with no spin–orbit coupling, zero-point energy, tunnelling or entropy. The periodic cell has 156 sites and one defect, 9.4 Å from its images. Its size is fixed, as are the atoms at its second interface, 15.0 Å away through the Ru and 10.3 Å on the other side. The perfect crystal's cell has 96 sites, and meshes that are about as dense. A learned potential proposed the defect's forms and the hops between them, some of several atoms at once, from 4.5 Å into the Ru, where heights are negative, to 1.0 Å beyond the interface. The guest wasn't tried on the sites of the AlN or inside that, where it may lie lower. An optimiser of ours then relaxed on r²SCAN's forces the forms that might be lowest, and the forms and saddles of the lowest routes, aiming at 0.03 eV/Å, on 6 k-points and with a Gaussian smearing of 0.25 eV. Those runs had no spin. Hops in which atoms pass from site to site in a ring round the cell were left out. Each relaxed hop was traced from end to end, in steps that move no atom by more than about 0.7 Å, so a short one may have no points but its ends and its top. No frequencies were calculated. Each energy is a single point on 31 k-points, with a search for lower electronic states, extrapolated from a smearing of 0.15 eV. There the program solves a few k-points and interpolates to the rest, and the search's trials take a coarser mesh. The other methods are such single points on r²SCAN's deciding structures, on 31 k-points, scaled to their own volume of Ru: PBEsol (480 eV, lengths × 0.9954) and RPBE (480 eV, lengths × 1.0116). Lengths, charges and moments are r²SCAN's. A route is a chain of hops that carries H on without end, at least partly along the named direction, and its migration barrier is its highest point over that defect's lowest form. Each activation energy counts from the lowest state in its own cell, so where the interface binds the mover it can have a higher one than the crystal and still carry more. An activation energy adds the cost of forming that defect from the lowest state of H in the same cell, with the host's atoms taken from or given to the perfect crystal. H was made to travel only as an interstitial.", "known_errors": "In random cases without a gap, a second search, twice as hard and on another potential, changed the easiest direction's value by 0.03 eV on average (2% of the mean value), and by over 0.1 eV in 4 of 32, and the other direction's by 0.02 eV on average (1% of the mean value), and by over 0.1 eV in 3 of 32. In tests, mostly of metals' grain boundaries, a new search in a cell of about twice the area changed the easiest direction's value by 0.15 eV on average (8% of the mean value), and by over 0.1 eV in 7 of 12, and the other direction's by 0.13 eV on average (6% of the mean value), and by over 0.1 eV in 3 of 11. One ordered boundary or interface at 0 K isn't a real one, which is more disordered and has many routes.", "lab_check": "This sort missed its lab check, of activation energies along wires' interfaces. Differences between liners or caps were off by 0.39 eV, or 128% of their measured size. Real liners and caps are often amorphous, and ours are crystals.", "clean_interface": {"method": "r²SCAN", "surface_cells_of_wire_and_partner": [4, 3], "angle_between_their_shortest_lattice_vectors_deg": 30.0, "wire_strain_percent": 0, "partner_principal_strains_percent": [0.5, 0.5], "wire_thickness_A": 15.0, "partner_thickness_A": 10.3, "wire_atoms_in_a_full_layer": 12, "wire_atoms_added_at_the_interface": 0, "wires_outer_layers": [{"atoms": 12, "spacing_from_the_partners_first_layer_A": 2.09}], "pairs_across_the_interface": {"Ru-Al": {"shortest_A": 2.83, "within_3.2_A": {"pairs_per_nm2": 11.8, "mean_A": 2.83}}, "Ru-N": {"shortest_A": 2.2, "within_2.6_A": {"pairs_per_nm2": 11.8, "mean_A": 2.2}}}, "work_of_separation_J_m2": 3.52, "work_of_parting_one_layer_within_the_wire_J_m2": 5.36, "found_by": "learned potentials' searches over translations and the number of the wire's atoms, with the lowest forms relaxed in r²SCAN. The orientation and termination were chosen, and the interface was kept sharp."}, "in_the_perfect_crystal": [{"defect": "H on a site", "searched": {"PET-MAD": {"starts": 5, "forms": 1}, "r²SCAN": {"forms": 1}}, "forms": [{"form": "A", "H": {"neighbours_A": {"Ru": [1.92, 1.93, 1.98, 1.98, 2.4]}, "next_atom_beyond_those_A": 3.05, "Voronoi_volume_A3": 11.5, "from_the_nearest_Ru_site_A": 1.4, "Bader_charge_e": -0.18}, "over_the_lowest_form_eV": {"r²SCAN": 0.0}}], "lowest_form_over_the_lowest_state_of_H_here_eV": {"r²SCAN": 2.39, "PBEsol": 2.6, "RPBE": 2.27}}, {"defect": "H as an interstitial", "searched": {"PET-MAD": {"starts": 23, "forms": 2, "paths": 16}, "r²SCAN": {"forms": 1, "paths": 1}}, "forms": [{"form": "A", "H": {"neighbours_A": {"Ru": [1.93, 1.93, 1.93, 1.93, 1.93, 1.93]}, "next_atom_beyond_those_A": 3.31, "Voronoi_volume_A3": 7.2, "Bader_charge_e": -0.23}, "over_the_lowest_form_eV": {"r²SCAN": 0.0}}], "lowest_form_over_the_lowest_state_of_H_here_eV": {"r²SCAN": 0.0, "PBEsol": 0.0, "RPBE": 0.0}, "main_hops": [{"hop": 1, "between_forms": ["A", "A"], "atoms_that_move_A": [["H", 2.13]], "H_at_the_top": {"neighbours_A": {"Ru": [1.67, 1.67, 1.67]}, "next_atom_beyond_those_A": 2.65, "Voronoi_volume_A3": 8.2, "Bader_charge_e": -0.23}, "top_over_its_two_ends_eV": {"r²SCAN": [0.52, 0.52]}, "top_over_the_lowest_form_eV": {"r²SCAN": 0.52}}], "lowest_route_in_any_direction": {"hops_in_a_repeat": 2, "repeat_A": 4.26, "highest_hop": 1, "migration_barrier_eV": {"r²SCAN": 0.52, "PBEsol": 0.58, "RPBE": 0.49}}}], "at_the_interface": [{"defect": "H on a site", "searched": {"PET-MAD": {"starts": 20, "forms": 8}, "r²SCAN": {"forms": 2}}, "forms": [{"form": "A", "H": {"height_A": -1.17, "neighbours_A": {"Ru": [1.76, 1.83]}, "next_atom_beyond_those_A": 2.26, "Voronoi_volume_A3": 11.9, "from_the_nearest_Ru_site_A": 1.16, "Bader_charge_e": -0.17}, "over_the_lowest_form_eV": {"r²SCAN": 0.0}}], "lowest_form_over_the_lowest_state_of_H_here_eV": {"r²SCAN": 0.62, "PBEsol": 0.72, "RPBE": 0.51}}, {"defect": "H as an interstitial", "searched": {"PET-MAD": {"starts": 82, "forms": 19, "paths": 328}, "r²SCAN": {"forms": 9, "paths": 3, "further_tops_looked_at": 10}}, "forms": [{"form": "A", "H": {"height_A": -0.46, "neighbours_A": {"Ru": [1.74, 1.74, 1.74]}, "next_atom_beyond_those_A": 2.36, "Voronoi_volume_A3": 8.5, "Bader_charge_e": -0.22}, "over_the_lowest_form_eV": {"r²SCAN": 0.0}}, {"form": "B", "H": {"height_A": -0.45, "neighbours_A": {"Ru": [1.74, 1.74, 1.74]}, "next_atom_beyond_those_A": 2.35, "Voronoi_volume_A3": 8.2, "Bader_charge_e": -0.2}, "over_the_lowest_form_eV": {"r²SCAN": 0.04}}, {"form": "C", "H": {"height_A": -0.46, "neighbours_A": {"Ru": [1.67, 1.8, 1.81], "N": [2.01], "Al": [2.16]}, "next_atom_beyond_those_A": 2.64, "Voronoi_volume_A3": 8.0, "Bader_charge_e": -0.22}, "over_the_lowest_form_eV": {"r²SCAN": 0.26}}, {"form": "D", "H": {"height_A": -0.49, "neighbours_A": {"Ru": [1.69, 1.77, 1.77], "N": [2.03], "Al": [2.19]}, "next_atom_beyond_those_A": 2.66, "Voronoi_volume_A3": 8.2, "Bader_charge_e": -0.24}, "over_the_lowest_form_eV": {"r²SCAN": 0.33}}], "lowest_form_over_the_lowest_state_of_H_here_eV": {"r²SCAN": 0.0, "PBEsol": 0.0, "RPBE": 0.0}, "main_hops": [{"hop": 1, "between_forms": ["D", "C"], "atoms_that_move_A": [["H", 1.1]], "H_at_the_top": {"height_A": -0.38, "neighbours_A": {"Ru": [1.64, 1.71]}, "next_atom_beyond_those_A": 2.03, "Voronoi_volume_A3": 8.0, "Bader_charge_e": -0.24}, "top_over_its_two_ends_eV": {"r²SCAN": [0.08, 0.15]}, "top_over_the_lowest_form_eV": {"r²SCAN": 0.41}}, {"hop": 2, "between_forms": ["A", "C"], "atoms_that_move_A": [["H", 1.6]], "H_at_the_top": {"height_A": -0.26, "neighbours_A": {"Ru": [1.61, 1.7], "N": [1.88]}, "next_atom_beyond_those_A": 2.14, "Voronoi_volume_A3": 8.2, "Bader_charge_e": -0.16}, "top_over_its_two_ends_eV": {"r²SCAN": [0.43, 0.17]}, "top_over_the_lowest_form_eV": {"r²SCAN": 0.43}}, {"hop": 3, "between_forms": ["D", "B"], "atoms_that_move_A": [["H", 1.61]], "H_at_the_top": {"height_A": -0.28, "neighbours_A": {"Ru": [1.64, 1.66], "N": [1.88]}, "next_atom_beyond_those_A": 2.15, "Voronoi_volume_A3": 8.2, "Bader_charge_e": -0.17}, "top_over_its_two_ends_eV": {"r²SCAN": [0.21, 0.5]}, "top_over_the_lowest_form_eV": {"r²SCAN": 0.54}}], "lowest_route_along_[2-1-10]": {"hops_in_a_repeat": 6, "repeat_A": {"[2-1-10]": 2.7, "[01-10]": 4.68}, "highest_hop": 3, "migration_barrier_eV": {"r²SCAN": 0.54, "PBEsol": 0.53, "RPBE": 0.49}}, "lowest_route_along_[01-10]": {"hops_in_a_repeat": 6, "repeat_A": {"[2-1-10]": 2.7, "[01-10]": 4.68}, "highest_hop": 3, "migration_barrier_eV": {"r²SCAN": 0.54, "PBEsol": 0.53, "RPBE": 0.49}}}], "result": {"in the perfect crystal": {"carried_in_r²SCAN_by": "H as an interstitial", "activation_energy_eV": {"r²SCAN": 0.52, "PBEsol": 0.58, "RPBE": 0.49}}, "along [2-1-10]": {"carried_in_r²SCAN_by": "H as an interstitial", "activation_energy_eV": {"r²SCAN": 0.54, "PBEsol": 0.53, "RPBE": 0.49}}, "along [01-10]": {"carried_in_r²SCAN_by": "H as an interstitial", "activation_energy_eV": {"r²SCAN": 0.54, "PBEsol": 0.53, "RPBE": 0.49}}, "segregation_energy_eV_negative_if_bound": {"r²SCAN": -0.07, "PBEsol": 0.02, "RPBE": -0.02}, "easiest_top_over_the_lowest_state_in_the_perfect_crystal_eV": {"r²SCAN": 0.47, "PBEsol": 0.55, "RPBE": 0.46}, "easiest_direction_less_the_perfect_crystal_eV": {"r²SCAN": 0.02, "PBEsol": -0.05, "RPBE": -0.01}, "agreement": "In r²SCAN, PBEsol and RPBE the difference is within 0.05 eV of zero.", "with_the_segregation_energy_counted": {"about": "That difference plus the segregation energy is the change in the activation energy of the flux of H, while it's dilute and in equilibrium with the perfect crystal. A strongly bound one soon fills its sites, and then gains less.", "easiest_direction_less_the_perfect_crystal_eV": {"r²SCAN": -0.05, "PBEsol": -0.03, "RPBE": -0.03}, "agreement": "In r²SCAN, PBEsol and RPBE the difference is within 0.05 eV of zero."}, "log10_rates": {"about": "The common logarithm of (kT/h) exp(−E/kT), per second, with that activation energy as E. The prefactor is assumed, and entropies and correlation are left out, so it may be off by a few powers of ten.", "at_100_C": {"easiest direction": {"r²SCAN": 5.6, "PBEsol": 5.7, "RPBE": 6.3, "spread": 0.7}, "perfect crystal": {"r²SCAN": 5.9, "PBEsol": 5.1, "RPBE": 6.3, "spread": 1.2}}, "at_400_C": {"easiest direction": {"r²SCAN": 9.1, "PBEsol": 9.2, "RPBE": 9.5, "spread": 0.4}, "perfect crystal": {"r²SCAN": 9.3, "PBEsol": 8.8, "RPBE": 9.5, "spread": 0.7}}}}, "structures": {"of": "H as an interstitial, at the interface, relaxed in r²SCAN", "cell_A": [[8.1129, 4.684, 0.0], [-8.1129, 4.684, 0.0], [0.0, 0.0, 25.2926]], "interface_at_z_A": 12.65, "symbols": "Ru Ru Ru Ru N N N Al Al Al Ru Ru Ru Ru N N N Al Al Al Ru Ru Ru Ru N N N Al Al Al Ru Ru Ru Ru Ru Ru Ru Ru Ru Ru Ru Ru Ru Ru Ru Ru Ru Ru Ru Ru Ru Ru Ru Ru N N N Al Al Al N N N Al Al Al N N N Al Al Al Ru Ru Ru Ru Ru Ru Ru Ru Ru Ru Ru Ru Ru Ru Ru Ru Ru Ru Ru Ru Ru Ru Ru Ru N N N Al Al Al N N N Al Al Al N N N Al Al Al Ru Ru Ru Ru Ru Ru Ru Ru Ru Ru Ru Ru Ru Ru Ru Ru Ru Ru Ru Ru Ru Ru Ru Ru N N N Al Al Al N N N Al Al Al N N N Al Al Al H", "lowest_form_A": [[0.45, 0.8, 24.23], [-0.9, 3.12, 24.23], [1.81, 3.13, 24.2], [3.17, 0.78, 24.23], [3.61, 0.01, 21.11], [-1.79, 3.13, 21.11], [0.91, 1.56, 21.11], [2.7, 1.58, 21.74], [2.7, 4.67, 21.74], [0.03, 3.13, 21.74], [-2.25, 5.48, 24.23], [-3.6, 7.8, 24.23], [-0.89, 7.81, 24.2], [0.47, 5.47, 24.23], [0.9, 4.7, 21.11], [-4.49, 7.81, 21.11], [-1.8, 6.24, 21.11], [-0.0, 6.27, 21.74], [-0.0, 9.36, 21.74], [-2.68, 7.81, 21.74], [3.16, 5.48, 24.23], [1.8, 7.8, 24.23], [4.51, 7.81, 24.2], [5.88, 5.47, 24.23], [6.31, 4.7, 21.11], [0.92, 7.81, 21.11], [3.61, 6.24, 21.11], [5.41, 6.27, 21.74], [5.41, 9.36, 21.74], [2.73, 7.81, 21.74], [-0.89, 1.57, 1.02], [-2.26, 3.93, 1.02], [0.45, 3.89, 1.02], [1.83, 1.57, 1.02], [0.47, 0.79, 3.14], [-0.9, 3.13, 3.13], [1.81, 3.13, 3.14], [3.17, 0.78, 3.13], [-0.89, 1.57, 5.27], [-2.24, 3.91, 5.28], [0.46, 3.91, 5.28], [1.81, 1.57, 5.28], [0.45, 0.78, 7.42], [-0.88, 3.13, 7.42], [1.81, 3.13, 7.42], [3.16, 0.8, 7.42], [-0.9, 1.58, 9.55], [-2.22, 3.89, 9.54], [0.46, 3.94, 9.54], [1.78, 1.56, 9.55], [0.31, 0.69, 11.63], [-0.75, 3.13, 11.6], [1.8, 3.15, 11.56], [3.15, 0.97, 11.63], [2.74, 1.56, 13.71], [-0.0, 0.03, 13.71], [-0.01, 3.12, 13.68], [3.62, -0.01, 14.24], [-1.8, 3.13, 14.24], [0.92, 1.58, 14.24], [3.62, -0.0, 16.15], [-1.8, 3.13, 16.14], [0.91, 1.57, 16.15], [2.72, 1.56, 16.73], [0.01, 0.01, 16.73], [0.01, 3.13, 16.73], [2.71, 1.57, 18.63], [0.01, 0.01, 18.63], [0.01, 3.13, 18.63], [3.61, 0.01, 19.21], [-1.79, 3.13, 19.21], [0.91, 1.56, 19.21], [-3.6, 6.25, 1.02], [-4.96, 8.61, 1.02], [-2.25, 8.57, 1.02], [-0.87, 6.26, 1.02], [-2.24, 5.48, 3.13], [-3.6, 7.82, 3.13], [-0.89, 7.81, 3.14], [0.46, 5.46, 3.13], [-3.6, 6.25, 5.27], [-4.95, 8.59, 5.28], [-2.24, 8.6, 5.28], [-0.89, 6.25, 5.28], [-2.25, 5.47, 7.42], [-3.59, 7.81, 7.42], [-0.89, 7.82, 7.42], [0.46, 5.48, 7.42], [-3.59, 6.26, 9.55], [-4.92, 8.57, 9.54], [-2.24, 8.63, 9.54], [-0.92, 6.24, 9.54], [-2.31, 5.35, 11.6], [-3.44, 7.82, 11.61], [-0.9, 7.8, 11.56], [0.39, 5.6, 11.6], [0.02, 6.24, 13.68], [-2.69, 4.7, 13.68], [-2.71, 7.81, 13.68], [0.91, 4.69, 14.24], [-4.5, 7.82, 14.24], [-1.8, 6.25, 14.24], [0.91, 4.69, 16.14], [-4.5, 7.82, 16.15], [-1.79, 6.25, 16.14], [0.01, 6.25, 16.73], [-2.7, 4.69, 16.73], [-2.7, 7.81, 16.73], [0.01, 6.25, 18.63], [-2.7, 4.69, 18.63], [-2.7, 7.81, 18.63], [0.91, 4.69, 19.21], [-4.5, 7.81, 19.21], [-1.8, 6.25, 19.21], [1.81, 6.25, 1.02], [0.44, 8.61, 1.02], [3.16, 8.57, 1.02], [4.54, 6.26, 1.02], [3.17, 5.48, 3.13], [1.8, 7.82, 3.13], [4.52, 7.81, 3.14], [5.87, 5.46, 3.13], [1.81, 6.25, 5.27], [0.46, 8.59, 5.28], [3.16, 8.6, 5.28], [4.52, 6.25, 5.28], [3.16, 5.46, 7.42], [1.82, 7.81, 7.42], [4.51, 7.81, 7.42], [5.87, 5.48, 7.42], [1.81, 6.24, 9.55], [0.48, 8.57, 9.55], [3.17, 8.63, 9.55], [4.48, 6.24, 9.54], [3.09, 5.34, 11.61], [1.98, 7.74, 11.63], [4.54, 7.82, 11.56], [5.79, 5.61, 11.61], [5.42, 6.24, 13.68], [2.72, 4.7, 13.68], [2.69, 7.79, 13.71], [6.31, 4.69, 14.25], [0.89, 7.81, 14.24], [3.62, 6.25, 14.25], [6.32, 4.68, 16.15], [0.9, 7.81, 16.15], [3.62, 6.25, 16.15], [5.42, 6.25, 16.73], [2.71, 4.69, 16.73], [2.71, 7.81, 16.73], [5.42, 6.25, 18.63], [2.71, 4.69, 18.63], [2.71, 7.81, 18.63], [6.32, 4.69, 19.21], [0.91, 7.81, 19.21], [3.61, 6.25, 19.21], [1.81, 0.01, 12.19]], "top_of_the_easiest_route_A": [[0.45, 0.8, 24.23], [-0.9, 3.12, 24.23], [1.81, 3.13, 24.2], [3.17, 0.78, 24.23], [3.61, 0.01, 21.11], [-1.79, 3.13, 21.11], [0.91, 1.56, 21.11], [2.7, 1.58, 21.74], [2.7, 4.67, 21.74], [0.03, 3.13, 21.74], [-2.25, 5.48, 24.23], [-3.6, 7.8, 24.23], [-0.89, 7.81, 24.2], [0.47, 5.47, 24.23], [0.9, 4.7, 21.11], [-4.49, 7.81, 21.11], [-1.8, 6.24, 21.11], [-0.0, 6.27, 21.74], [-0.0, 9.36, 21.74], [-2.68, 7.81, 21.74], [3.16, 5.48, 24.23], [1.8, 7.8, 24.23], [4.51, 7.81, 24.2], [5.88, 5.47, 24.23], [6.31, 4.7, 21.11], [0.92, 7.81, 21.11], [3.61, 6.24, 21.11], [5.41, 6.27, 21.74], [5.41, 9.36, 21.74], [2.73, 7.81, 21.74], [-0.89, 1.56, 1.02], [-2.26, 3.92, 1.01], [0.45, 3.88, 1.02], [1.83, 1.57, 1.01], [0.47, 0.79, 3.13], [-0.9, 3.12, 3.13], [1.81, 3.12, 3.13], [3.17, 0.77, 3.13], [-0.89, 1.56, 5.27], [-2.24, 3.9, 5.27], [0.46, 3.9, 5.28], [1.81, 1.56, 5.28], [0.45, 0.77, 7.42], [-0.88, 3.11, 7.42], [1.81, 3.11, 7.41], [3.16, 0.78, 7.42], [-0.89, 1.55, 9.57], [-2.23, 3.88, 9.53], [0.47, 3.93, 9.53], [1.79, 1.54, 9.54], [0.42, 0.54, 11.63], [-0.78, 3.2, 11.61], [1.83, 3.12, 11.54], [3.1, 0.9, 11.61], [2.71, 1.58, 13.68], [0.02, 0.03, 13.72], [-0.03, 3.18, 13.77], [3.6, 0.02, 14.24], [-1.82, 3.15, 14.26], [0.91, 1.59, 14.27], [3.61, 0.01, 16.14], [-1.82, 3.14, 16.16], [0.91, 1.59, 16.16], [2.71, 1.58, 16.73], [0.01, 0.02, 16.73], [-0.0, 3.15, 16.73], [2.71, 1.58, 18.63], [0.0, 0.01, 18.63], [0.0, 3.14, 18.63], [3.61, 0.01, 19.21], [-1.8, 3.14, 19.21], [0.9, 1.57, 19.21], [-3.6, 6.25, 1.02], [-4.96, 8.61, 1.01], [-2.25, 8.57, 1.02], [-0.87, 6.25, 1.01], [-2.24, 5.47, 3.13], [-3.6, 7.81, 3.13], [-0.89, 7.81, 3.13], [0.46, 5.46, 3.13], [-3.6, 6.24, 5.27], [-4.95, 8.58, 5.27], [-2.24, 8.59, 5.28], [-0.89, 6.24, 5.27], [-2.25, 5.45, 7.42], [-3.59, 7.8, 7.42], [-0.9, 7.8, 7.41], [0.46, 5.46, 7.41], [-3.6, 6.24, 9.56], [-4.92, 8.56, 9.53], [-2.24, 8.61, 9.54], [-0.92, 6.22, 9.53], [-2.33, 5.34, 11.61], [-3.45, 7.81, 11.6], [-0.91, 7.77, 11.54], [0.4, 5.59, 11.6], [0.02, 6.26, 13.67], [-2.7, 4.73, 13.69], [-2.72, 7.82, 13.68], [0.91, 4.72, 14.25], [-4.51, 7.83, 14.24], [-1.8, 6.27, 14.24], [0.91, 4.71, 16.16], [-4.51, 7.82, 16.14], [-1.79, 6.27, 16.14], [0.01, 6.26, 16.73], [-2.7, 4.71, 16.73], [-2.7, 7.82, 16.73], [0.0, 6.26, 18.63], [-2.7, 4.7, 18.63], [-2.7, 7.82, 18.63], [0.91, 4.7, 19.21], [-4.5, 7.82, 19.21], [-1.8, 6.26, 19.21], [1.81, 6.25, 1.02], [0.44, 8.61, 1.01], [3.16, 8.57, 1.02], [4.54, 6.25, 1.01], [3.17, 5.47, 3.13], [1.8, 7.81, 3.13], [4.52, 7.81, 3.13], [5.87, 5.46, 3.13], [1.81, 6.24, 5.27], [0.46, 8.58, 5.27], [3.16, 8.59, 5.27], [4.52, 6.24, 5.28], [3.16, 5.45, 7.42], [1.82, 7.79, 7.41], [4.51, 7.8, 7.42], [5.87, 5.47, 7.42], [1.82, 6.24, 9.55], [0.48, 8.54, 9.51], [3.17, 8.61, 9.54], [4.49, 6.22, 9.54], [3.09, 5.32, 11.6], [1.98, 7.79, 11.61], [4.52, 7.8, 11.55], [5.78, 5.58, 11.62], [5.43, 6.25, 13.68], [2.71, 4.72, 13.68], [2.7, 7.82, 13.69], [6.32, 4.7, 14.24], [0.91, 7.83, 14.24], [3.62, 6.26, 14.24], [6.32, 4.7, 16.15], [0.9, 7.82, 16.15], [3.62, 6.26, 16.14], [5.41, 6.26, 16.73], [2.71, 4.7, 16.73], [2.71, 7.82, 16.73], [5.41, 6.26, 18.63], [2.71, 4.7, 18.63], [2.71, 7.82, 18.63], [6.32, 4.7, 19.21], [0.91, 7.82, 19.21], [3.61, 6.25, 19.21], [-0.02, 1.94, 12.36]]}, "run_times": ["search for forms and paths on the learned potential PET-MAD, 10 runs (96 to 157 atoms): 2 to 893 s each on 8 vCPUs (AMD EPYC, Intel Xeon).", "search for forms and paths on the learned potential PET-MAD (157 atoms): 3,324 s on 16 vCPUs (AMD EPYC).", "force constants on the learned potential PET-MAD, from which DFT's optimiser starts, 6 runs (156 to 157 atoms): 74 to 204 s each on 8 vCPUs (AMD EPYC, Intel Xeon).", "r²SCAN relaxations of forms, paths and saddles in the DFT code, 7 runs (156 to 157 atoms): 17 to 114 s each on one H100.", "r²SCAN single point, with a search for lower electronic states, in the DFT code, 8 runs (156 to 157 atoms): 48 to 69 s each on one H100.", "PBEsol stresses of the perfect crystal, for its lattice, in the DFT code (2 atoms): 13 s on 16 vCPUs (AMD EPYC).", "PBEsol single point, with a search for lower electronic states, in the DFT code, 4 runs (156 to 157 atoms): 26 to 28 s each on one H100.", "RPBE stresses of the perfect crystal, for its lattice, in the DFT code (2 atoms): 13 s on 16 vCPUs (AMD EPYC).", "RPBE single point, with a search for lower electronic states, in the DFT code, 4 runs (156 to 157 atoms): 28 to 31 s each on one H100.", "r²SCAN single point, with a search for lower electronic states, in the DFT code (156 atoms): 51 s on one H200.", "PBEsol single point, with a search for lower electronic states, in the DFT code (156 atoms): 24 s on one H200.", "RPBE single point, with a search for lower electronic states, in the DFT code (156 atoms): 26 s on one H200.", "r²SCAN relaxations of forms, paths and saddles in the DFT code, 3 runs (96 to 97 atoms): 325 to 997 s each on 8 vCPUs (AMD EPYC, Intel Xeon).", "r²SCAN single point, with a search for lower electronic states, in the DFT code, 4 runs (96 to 97 atoms): 584 to 987 s each on 8 vCPUs (AMD EPYC, Intel Xeon).", "PBEsol single point, with a search for lower electronic states, in the DFT code, 4 runs (96 to 97 atoms): 355 to 1,461 s each on 8 vCPUs (AMD EPYC, Intel Xeon).", "RPBE single point, with a search for lower electronic states, in the DFT code, 4 runs (96 to 97 atoms): 338 to 732 s each on 8 vCPUs (AMD EPYC, Intel Xeon)."]}